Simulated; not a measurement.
{"subject": "a clean grain boundary", "material": "TiC (rock salt)", "boundary": "Σ75 (7-51)[11-2] symmetric tilt boundary", "method": "Plane-wave PAW DFT in our DFT code, at 0 K, without vibrations or spin–orbit coupling. The cell is a periodic bicrystal of 96 atoms, with two equivalent boundaries about 12 Å apart. r²SCAN relaxed its atoms (to 0.01 eV/Å, from a shaken start in place of the program's test for saddles) and its third vector, with the other two held at r²SCAN's bulk lattice. The boundary's energy is the bicrystal's excess over the perfect crystal, on the same k-points in the plane. The work of separation is the energy to part one boundary into two faces in the same repeat, so it has no plastic work and no larger reconstruction. The faces are as the cut leaves them, and may keep part of the boundary. r²SCAN relaxed the faces on a coarser mesh, and their energy is on the bicrystal's. The values in PBEsol and RPBE are single points on r²SCAN's structures, scaled evenly to each method's own bulk volume. The bicrystal's mesh has 90 k-points, a Gaussian smearing of 0.15 eV is extrapolated to none, and the smooth cutoff's middle is 450 eV in r²SCAN, 450 eV in PBEsol and 450 eV in RPBE. The search for lower electronic states was on for these energies.", "search": "Potentials only proposed the structures. 1,353 trials, many with annealing, varied the grains' slide and the boundary's number of atoms, in repeats of up to 2 coincidence cells, at the crystal's own composition. Most ran on the learned potential NEP89, and the learned potential PET-MAD ranked the best. The first two searches, which were independent, ended on the same energy. r²SCAN relaxed 4 candidates, and this is the lowest that ended soundly, or the simplest within 0.003 J/m² plus 0.7% of it. The cut is the weakest that the potential found among 90 flat and wavy ones, with the two weakest compared in r²SCAN.", "lab_check": "Our energies of conducting compounds' boundaries have no lab check, as we found no usable measurement.", "our_tests": "These are of samples from all our crystals. Of 62 boundaries searched again, about three times as long and from other seeds, 4 fell by 3 to 5% in energy and no other by over 1%. In 30, grains 1.7 times as thick changed the energy by 1.3% on average (at most 6.5%), and the excess volume by 0.03 Å (10% of its mean). Relaxing 13 again, with no symmetry and the program's own tolerances and test for saddles, left 12 within 0.5%, while one grain of the other transformed. On six, VASP's r²SCAN was within 3% of our DFT code's in the work of separation, and in the energy within 4%, or 0.003 J/m² for a twin of 0.02.", "doubts": ["Its work of separation is an upper bound, as a larger repeat or a further search may find a weaker cut."], "geometry": {"relation": "The upper grain is the lower one turned by 180° about the boundary's normal.", "disorientation_deg": 23.1, "lower_grain's_directions": {"x": "[11-2]", "y": "[354]"}, "r²SCAN_lattice_constants_A": [4.328, 4.328, 4.328], "in_series": ["symmetric tilt about [11-2], at 23.1° (the tilt angle, which is 0° on (1-10))"]}, "boundary_energy_J_m2": {"r²SCAN": 2.368, "PBEsol": 2.369, "RPBE": 2.076}, "work_of_separation_J_m2": {"r²SCAN": 3.94, "PBEsol": 4.09, "RPBE": 3.15}, "agreement": "The methods agree on the sign of the boundary's energy, and span 12% of r²SCAN's value. The methods agree on the sign of the work of separation, and span 24% of r²SCAN's value.", "r²SCAN_plain_faces": {"about": "r²SCAN relaxed the perfect crystal's slab, 14 Å thick or more and in its smallest repeat, at the flat cut on this plane that the potential found weakest. Where the grains' planes differ, it's the mean of their two slabs. They weren't rebuilt, and here lie well above the faces that the boundary's own cut leaves. The work to those faces is the work of that cleaving less the boundary's energy.", "work_of_cleaving_the_perfect_crystal_J_m2": 7.5, "work_of_separation_to_those_faces_J_m2": 5.13}, "r²SCAN_form": {"about": "A bond joins unlike atoms within 2.7 Å, so any between like atoms go uncounted. An atom is disturbed if its nearest shells, of twelve or more atoms, lie, as a root mean square, over a tenth of the shortest bond from their places in either grain. A hole's radius is the distance from its middle to the nearest nucleus. Counts are for one boundary.", "excess_volume_A3_per_A2": 0.26, "repeat_in_coincidence_cells": 1, "repeat's_area_A2": 40.5, "the_boundary's_plane_is": "no mirror or glide plane", "disturbed_atoms_per_nm2": 51.8, "net_bonds_missing_per_nm2": 9.9, "bonds_cut_in_separation_per_nm2": 24.7, "shortest_distances_A": {"bicrystal": {"C–C": 1.37, "C–Ti": 1.97, "Ti–Ti": 2.76}, "bulk": {"C–C": 3.06, "C–Ti": 2.16, "Ti–Ti": 3.06}}, "roomiest_hole's_radius_A": {"bicrystal": 2.0, "bulk": 1.87}}, "r²SCAN_sites": {"about": "The 12 most disturbed of the boundary's unlike sites, and then the bulk's.", "columns": ["element", "height_over_the_boundary_A", "in_each_repeat", "bonds", "shortest_bond_A", "mean_bond_A", "voronoi_volume_A3", "bader_charge_e"], "rows": [["C", -0.01, 1, 4, 2.15, 2.23, 10.8, -1.06], ["Ti", -0.28, 1, 5, 1.97, 2.05, 10.9, 1.56], ["Ti", 1.08, 1, 5, 2.01, 2.08, 10.5, 1.62], ["C", -1.21, 1, 5, 2.07, 2.19, 8.8, -1.23], ["Ti", -0.8, 1, 5, 2.06, 2.25, 13.1, 1.73], ["C", -0.34, 1, 6, 2.03, 2.12, 9.5, -1.78], ["C", 2.05, 1, 5, 2.02, 2.14, 11.9, -1.73], ["C", -0.47, 1, 6, 2.06, 2.28, 11.4, -1.74], ["Ti", -1.68, 1, 6, 1.99, 2.16, 10.5, 1.62], ["Ti", 1.68, 1, 6, 2.1, 2.25, 11.3, 1.8], ["C", 1.17, 1, 6, 1.99, 2.12, 9.6, -1.85], ["Ti", -0.33, 1, 6, 2.16, 2.19, 10.5, 1.79], ["Ti", "bulk", null, 6, 2.16, 2.16, 10.1, 1.79], ["C", "bulk", null, 6, 2.16, 2.16, 10.1, -1.79]]}, "r²SCAN_other_forms": [{"repeat_in_coincidence_cells": 2, "boundary_energy_J_m2": 2.371, "excess_volume_A3_per_A2": 0.26}, {"repeat_in_coincidence_cells": 1, "boundary_energy_J_m2": 2.464, "excess_volume_A3_per_A2": 0.41}], "r²SCAN_structure": {"about": "The relaxed bicrystal, in Cartesian Å. One boundary lies at z = 12.25, and the other at about 0.", "cell": [[5.3, 0.0, 0.0], [-2.65, 7.65, 0.0], [0.0, 0.0, 24.495]], "atoms": ["Ti -0.50 2.40 1.08", "C 3.08 3.60 1.17", "Ti 1.25 4.87 1.23", "C -0.51 6.06 1.31", "Ti -2.28 7.25 1.68", "C 3.90 0.88 2.05", "Ti 2.23 2.16 2.50", "C 0.42 3.34 2.60", "Ti -1.36 4.61 2.81", "C 2.17 5.81 2.95", "Ti 0.39 7.02 3.22", "C 1.28 0.55 3.47", "Ti -0.45 1.79 3.87", "C 3.06 3.04 4.08", "Ti 1.28 4.28 4.32", "C -0.47 5.49 4.52", "Ti -2.25 6.70 4.77", "C 3.94 0.27 5.03", "Ti 2.19 1.49 5.34", "C 0.41 2.72 5.55", "Ti -1.35 3.96 5.81", "C 2.18 5.19 6.04", "Ti 0.41 6.40 6.28", "C -1.35 7.62 6.54", "Ti 4.83 1.18 6.80", "C 3.06 2.40 7.05", "Ti 1.29 3.64 7.28", "C -0.47 4.87 7.53", "Ti 3.07 6.10 7.75", "C 1.30 7.33 8.07", "Ti 2.19 0.89 8.31", "C 0.41 2.10 8.57", "Ti 3.96 3.30 8.75", "C 2.19 4.54 9.00", "Ti 0.40 5.81 9.23", "C -1.35 7.05 9.63", "Ti 4.86 0.61 9.82", "C 3.07 1.76 10.16", "Ti 1.33 2.98 10.27", "C -0.48 4.23 10.47", "Ti 3.05 5.41 10.57", "C 1.28 6.73 11.04", "Ti 2.15 0.39 11.45", "C 0.48 1.55 11.78", "C 2.19 3.97 11.91", "Ti 4.00 2.75 11.92", "Ti 0.48 5.06 11.97", "C 1.96 6.67 12.24", "Ti 3.15 5.25 13.33", "C -0.43 4.05 13.41", "Ti 1.40 2.78 13.48", "C 3.16 1.59 13.56", "Ti 4.93 0.40 13.93", "C -1.25 6.77 14.29", "Ti 0.42 5.49 14.75", "C 2.23 4.31 14.85", "Ti 4.01 3.04 15.06", "C 0.48 1.84 15.20", "Ti 2.26 0.63 15.47", "C 1.37 7.10 15.72", "Ti 3.10 5.86 16.12", "C -0.41 4.61 16.32", "Ti 1.37 3.37 16.56", "C 3.12 2.16 16.77", "Ti 4.90 0.95 17.02", "C -1.29 7.38 17.28", "Ti 0.46 6.16 17.59", "C 2.24 4.93 17.80", "Ti 4.00 3.69 18.05", "C 0.47 2.46 18.28", "Ti 2.24 1.25 18.53", "C 4.00 0.03 18.79", "Ti -2.18 6.47 19.05", "C -0.41 5.25 19.30", "Ti 1.36 4.01 19.53", "C 3.12 2.78 19.78", "Ti -0.42 1.55 20.00", "C 1.35 0.32 20.31", "Ti 0.46 6.76 20.56", "C 2.24 5.55 20.81", "Ti -1.31 4.35 21.00", "C 0.46 3.11 21.24", "Ti 2.25 1.84 21.48", "C 4.00 0.60 21.88", "Ti -2.21 7.04 22.07", "C -0.42 5.89 22.41", "Ti 1.32 4.67 22.52", "C 3.13 3.42 22.72", "Ti -0.40 2.24 22.82", "C 1.37 0.92 23.29", "Ti 0.50 7.26 23.70", "C 2.17 6.10 24.03", "C 0.46 3.68 24.16", "Ti -1.35 4.90 24.17", "Ti 2.17 2.59 24.22", "C 0.69 0.98 24.48"]}, "run_times": ["search for the boundary's low forms, on the learned potential NEP89 (in LAMMPS) and the learned potential PET-MAD, 2 runs: 1,075 to 1,077 s each on 16 vCPUs (AMD EPYC).", "r²SCAN relaxation of the bulk, in our DFT code (2 atoms): 14 s on 16 vCPUs (AMD EPYC).", "r²SCAN relaxation of one form of the boundary, with single points of it and of the perfect crystal, in our DFT code, 3 runs (96 atoms): 480 to 616 s each on 16 vCPUs (Intel Xeon).", "r²SCAN relaxation of one form of the boundary, with single points of it and of the perfect crystal, in our DFT code (192 atoms): 869 s on 32 vCPUs (Intel Xeon).", "r²SCAN single points of the bicrystal and the perfect crystal, in our DFT code (96 atoms): 2,274 s on 16 vCPUs (Intel Xeon).", "search for the weakest cut, on the learned potential PET-MAD (96 atoms): 103 s on 16 vCPUs (Intel Xeon).", "r²SCAN relaxation and single point of the cleaved cell, in our DFT code, 2 runs (96 atoms): 1,238 to 3,187 s each on 32 vCPUs (AMD EPYC).", "PBEsol relaxation of the bulk, in our DFT code (2 atoms): 14 s on 16 vCPUs (AMD EPYC).", "PBEsol single points of the bicrystal and the perfect crystal, in our DFT code (96 atoms): 34 s on one H100.", "PBEsol single point of the cleaved cell, in our DFT code (96 atoms): 30 s on one H100.", "RPBE relaxation of the bulk, in our DFT code (2 atoms): 12 s on 16 vCPUs (AMD EPYC).", "RPBE single points of the bicrystal and the perfect crystal, in our DFT code (96 atoms): 26 s on one H100.", "RPBE single point of the cleaved cell, in our DFT code (96 atoms): 23 s on one H100.", "r²SCAN single points of the bicrystal and the perfect crystal, in our DFT code, 2 runs (96 to 192 atoms): 36 to 48 s each on one H100.", "search for the perfect crystal's weakest flat cut, on the learned potential PET-MAD (58 atoms): 34 s on 8 vCPUs (Intel Xeon).", "r²SCAN relaxation and single point of the cleaved cell, in our DFT code (58 atoms): 37 s on one H100."]}